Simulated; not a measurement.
{"series": "Adsorption of water and the alcohols, ROH, on AlN(10-10), with one NH₂ on each top Al and one H on each top N", "what_changes": "the group R", "about": "These values are gathered from the members' own records, and the series may have further members that aren't given here. A pair of members is compared in the methods that have both. The methods disagree on it if two put it in opposite orders, each by more than any stated margin, and it's otherwise too close to tell if one is within that margin. Signs are counted likewise. A percentage is null where the mean size is within the margin. Agreement between methods doesn't show that they're right.", "quantities": [{"quantity": "adsorption energy, in eV", "methods_and_checks": ["Plane-wave PAW DFT, with one adsorbate in a periodic slab's cell. A learned potential proposed the poses, r²SCAN+rVV10 relaxed the best, and the other functionals took its lowest structure, which they relaxed again on metals and left as it was elsewhere, so another form may be lower in them. Each value is for the lowest structure found in which the adsorbate stays whole, counted from the clean slab and the free adsorbate, and is negative for binding. A member that reacted in every start, or in effect in its lowest structure, is missing. Reactions weren't searched for and no barrier was calculated, so a member with no remark on a lower product may be only metastable too. Members can also differ in their cell, as each one's coverage shows, and unlike surfaces in their slab's thickness and in how fully they're ended."], "members": [{"member": "H2O", "note": "1.1 per nm²; hydrogen-bonded; its class is unchecked against measurements", "r²SCAN+rVV10": -0.58, "rev-vdW-DF2": -0.49, "RPBE-D3": -0.54, "HSE06-D3": -0.53, "ωB97M-V": -0.53}, {"member": "MeOH", "note": "1.1 per nm²; hydrogen-bonded; its class is unchecked against measurements", "r²SCAN+rVV10": -0.6, "rev-vdW-DF2": -0.54, "RPBE-D3": -0.54, "HSE06-D3": -0.56, "ωB97M-V": -0.53}, {"member": "EtOH", "note": "1.1 per nm²; hydrogen-bonded; its class is unchecked against measurements", "r²SCAN+rVV10": -0.65, "rev-vdW-DF2": -0.57, "RPBE-D3": -0.59, "HSE06-D3": -0.61, "ωB97M-V": -0.58}], "agreement": {"margin": 0.05, "all methods": {"on_each_member's_sign": {"agree": 3, "disagree": 0}, "on_each_pair's_order": {"agree": 0, "disagree": 0, "too_close_to_tell": 3}}, "rev-vdW-DF2 against r²SCAN+rVV10": {"on_each_member's_sign": {"agree": 3, "disagree": 0}, "on_each_pair's_order": {"agree": 1, "disagree": 0, "too_close_to_tell": 2}, "mean_difference": 0.0767, "mean_absolute_difference_as_percent_of_the_mean_size": 12.6, "mean_absolute_difference_in_changes_between_members_as_percent_of_their_mean_size": null}, "RPBE-D3 against r²SCAN+rVV10": {"on_each_member's_sign": {"agree": 3, "disagree": 0}, "on_each_pair's_order": {"agree": 0, "disagree": 0, "too_close_to_tell": 3}, "mean_difference": 0.0533, "mean_absolute_difference_as_percent_of_the_mean_size": 8.7, "mean_absolute_difference_in_changes_between_members_as_percent_of_their_mean_size": null}, "HSE06-D3 against r²SCAN+rVV10": {"on_each_member's_sign": {"agree": 3, "disagree": 0}, "on_each_pair's_order": {"agree": 1, "disagree": 0, "too_close_to_tell": 2}, "mean_difference": 0.0433, "mean_absolute_difference_as_percent_of_the_mean_size": 7.1, "mean_absolute_difference_in_changes_between_members_as_percent_of_their_mean_size": null}, "ωB97M-V against r²SCAN+rVV10": {"on_each_member's_sign": {"agree": 3, "disagree": 0}, "on_each_pair's_order": {"agree": 0, "disagree": 0, "too_close_to_tell": 3}, "mean_difference": 0.0633, "mean_absolute_difference_as_percent_of_the_mean_size": 10.4, "mean_absolute_difference_in_changes_between_members_as_percent_of_their_mean_size": null}}}]}